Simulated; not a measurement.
{"material": "amorphous Ge₁₅Si₁₂Ga₅Te₆₈", "family": "chalcogenide glasses", "design": {"Ge": 15, "As": 0, "Sb": 0, "Si": 12, "Ga": 5, "chalcogens": {"Te": 100}}, "nominal_atomic_percent": {"Ge": 15, "Si": 12, "Ga": 5, "Te": 68.0}, "method": "One small cell of this glass, which a learned potential quenched from the melt. r²SCAN-D3 in the DFT code relaxed the atoms without spin, in a cell whose volume the potential had set, and HSE06 was run on the result. A gap lies between a cell's highest filled and lowest empty levels at Γ. The gap without tail states leaves about four orbitals per hundred atoms out of each band. The formation energy is from the elements' crystals, with no correction. The quench is many orders of magnitude faster than any real melt's, and the glass has no hydrogen or pores, so a deposited film may be denser or lighter. This composition may crystallise or unmix when it is really melted. In tests r²SCAN-D3 lowered the potential's resting cells by 20 to 75 meV/atom, so the potential's structures are approximate.", "check_against_measurements": "None of these values has been checked against measurements.", "atoms_in_the_cell": {"Ga": 4, "Ge": 12, "Si": 9, "Te": 54}, "shows_crystalline_order": false, "formation_energy_ev_per_atom": -0.012, "r2scan_gap_ev": 0.596, "r2scan_gap_without_tail_states_ev": 1.099, "hse06_gap_ev": 0.883, "hse06_gap_without_tail_states_ev": 1.489, "relaxation": {"converged": true, "steps": 11, "energy_change_ev": -2.01, "largest_force_left_ev_per_angstrom": 0.039}, "structure_from_the_learned_potential": {"cubic_cell_side_angstrom": 14.075, "positions_angstrom": {"Ga": [[6.046, 2.427, 9.348], [5.897, 6.35, 2.092], [9.023, 0.495, 1.481], [0.729, 12.143, 12.402]], "Ge": [[7.885, 3.71, 3.021], [10.526, 9.197, 1.864], [8.558, 6.136, 8.85], [12.711, 2.662, 7.385], [2.505, 1.857, 7.341], [1.932, 2.141, 2.468], [2.094, 3.847, 5.836], [9.047, 2.928, 7.112], [9.778, 2.677, 9.447], [2.469, 9.722, 5.935], [2.193, 13.368, 4.242], [2.639, 1.814, 11.652]], "Si": [[6.691, 8.778, 10.459], [5.223, 8.464, 13.844], [1.355, 7.605, 6.226], [9.934, 13.42, 7.665], [6.078, 0.429, 12.678], [4.484, 10.571, 13.06], [0.883, 9.405, 9.412], [10.506, 11.031, 5.026], [11.988, 12.022, 1.368]], "Te": [[9.593, 7.254, 0.408], [11.319, 11.315, 7.412], [3.095, 5.966, 7.022], [10.474, 3.974, 3.34], [6.179, 14.024, 10.197], [4.519, 2.312, 13.392], [10.688, 1.161, 5.969], [9.493, 11.905, 1.029], [0.374, 6.961, 4.04], [3.616, 6.963, 0.969], [3.496, 3.24, 9.523], [8.385, 1.346, 13.134], [6.964, 8.872, 1.639], [13.655, 7.224, 12.839], [7.157, 4.516, 0.654], [11.276, 1.891, 1.71], [10.376, 7.545, 10.157], [7.805, 4.073, 10.599], [13.61, 4.415, 5.432], [12.147, 12.593, 3.844], [6.525, 7.66, 8.22], [2.647, 8.035, 10.664], [0.775, 3.77, 0.785], [6.523, 2.51, 6.786], [9.646, 5.398, 6.548], [6.607, 5.519, 4.45], [2.14, 10.557, 13.967], [0.291, 1.138, 4.252], [3.591, 3.707, 3.687], [12.949, 9.733, 1.038], [5.935, 12.385, 0.047], [8.962, 9.833, 10.738], [7.277, 1.204, 3.283], [0.22, 2.567, 12.433], [1.114, 5.683, 11.114], [10.603, 8.603, 4.422], [2.011, 11.203, 8.024], [11.768, 5.568, 13.915], [13.569, 7.88, 7.933], [2.573, 13.388, 10.977], [13.175, 13.645, 13.93], [0.296, 0.807, 8.231], [4.89, 10.515, 2.859], [3.882, 13.962, 6.178], [10.287, 0.169, 10.015], [4.973, 9.34, 5.358], [1.372, 10.884, 3.908], [4.889, 10.585, 10.546], [3.158, 14.005, 1.88], [8.137, 11.818, 4.683], [7.541, 12.698, 7.252], [13.276, 10.67, 10.813], [11.972, 4.042, 9.527], [6.277, 6.947, 12.128]]}}, "structure_relaxed_by_dft": {"cubic_cell_side_angstrom": 14.075, "positions_angstrom": {"Ga": [[5.922, 2.396, 9.305], [6.051, 6.422, 1.958], [9.088, 0.641, 1.567], [0.723, 12.092, 12.565]], "Ge": [[7.904, 3.839, 2.909], [10.513, 9.131, 1.887], [8.6, 5.984, 8.836], [12.531, 2.911, 7.248], [2.222, 2.016, 7.233], [2.03, 2.177, 2.439], [2.124, 4.101, 5.749], [8.866, 2.717, 7.162], [9.613, 2.438, 9.484], [2.467, 9.881, 6.114], [2.212, 13.623, 4.248], [2.737, 1.596, 11.655]], "Si": [[6.713, 8.587, 10.407], [5.249, 8.412, 13.801], [1.331, 7.755, 6.266], [9.827, 13.287, 7.68], [6.231, 0.299, 12.537], [4.546, 10.501, 12.875], [0.636, 9.558, 9.337], [10.58, 10.916, 5.079], [12.264, 11.939, 1.636]], "Te": [[9.652, 6.994, 0.593], [11.29, 11.249, 7.479], [3.062, 6.12, 7.117], [10.501, 3.995, 3.386], [6.104, 13.994, 10.061], [4.697, 2.222, 13.271], [10.537, 1.096, 6.004], [9.758, 11.862, 1.277], [0.592, 7.183, 3.952], [3.662, 6.967, 1.035], [3.357, 3.131, 9.512], [8.554, 1.081, 13.118], [7.056, 8.84, 1.443], [13.219, 7.395, 12.685], [7.314, 4.589, 0.499], [11.332, 2.007, 1.642], [10.346, 7.082, 10.444], [7.725, 3.952, 10.568], [13.748, 4.779, 5.089], [12.466, 12.343, 4.161], [6.678, 7.552, 8.103], [2.407, 8.091, 10.447], [1.385, 3.841, 0.523], [6.349, 2.549, 6.755], [9.709, 5.086, 6.605], [6.737, 5.674, 4.337], [2.244, 10.373, 13.893], [0.269, 1.289, 4.169], [3.628, 3.827, 3.661], [13.031, 9.578, 1.226], [6.071, 12.244, 13.905], [8.981, 9.505, 10.91], [7.246, 1.343, 3.254], [0.419, 2.464, 12.451], [0.792, 5.896, 10.973], [10.429, 8.512, 4.445], [1.762, 11.424, 8.031], [12.161, 5.769, 0.626], [13.377, 8.103, 7.733], [2.443, 13.243, 10.943], [13.461, 13.617, 0.215], [0.082, 1.05, 8.282], [4.158, 10.546, 2.853], [3.748, 0.058, 6.309], [10.194, 14.025, 10.044], [4.994, 9.962, 5.507], [1.548, 11.017, 3.8], [4.986, 10.463, 10.356], [3.419, 0.007, 1.993], [8.368, 12.081, 4.539], [7.495, 12.481, 7.155], [13.156, 10.7, 10.974], [11.751, 3.823, 9.762], [5.817, 6.812, 11.941]]}}, "run_times": ["a learned potential's quench at 0.5 K/ps in LAMMPS, 4 melts to a run, 4 runs (400 atoms): 4,419 to 5,555 s each on 4 vCPUs (AMD EPYC).", "a learned potential's quench of 6 small cells in LAMMPS (81 atoms): 201 s on 4 vCPUs (AMD EPYC).", "r²SCAN-D3 relaxation, 6 runs (79 to 81 atoms): 110 to 1,562 s each on 16 vCPUs (AMD EPYC, Intel Xeon).", "r²SCAN-D3 single point, 6 runs (79 to 81 atoms): 10 to 27 s each on 16 vCPUs (AMD EPYC, Intel Xeon).", "HSE06 single point, 6 runs (79 to 81 atoms): 26 to 65 s each on 16 vCPUs (AMD EPYC)."]}